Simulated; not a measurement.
{"material": "amorphous Si₈₁La₁₉ oxynitride with 18% N", "family": "silicate, aluminate and oxynitride glasses", "design": {"Al": 0, "Mg": 0, "Sr": 0, "La": 19, "Y": 0, "Sc": 0, "Ta": 0, "Ti": 0, "nitrogen": 18}, "nominal_atomic_percent": {"Si": 29.48, "La": 6.92, "O": 52.16, "N": 11.45}, "method": "One small cell of this glass, which a learned potential quenched from the melt. r²SCAN in the DFT code relaxed the atoms without spin, in a cell whose volume the potential had set, and HSE06 was run on the result. A gap lies between a cell's highest filled and lowest empty levels at Γ, so tail and defect states count. The formation energy is from the elements' crystals and O₂ and N₂ molecules, with no correction. The quench is many orders of magnitude faster than any real melt's, and the glass has no hydrogen or pores, so a deposited film may be denser or lighter. This composition may crystallise, unmix or lose nitrogen when it is really melted.", "check_against_measurements": "None of these values has been checked against measurements.", "atoms_in_the_cell": {"La": 5, "N": 9, "O": 42, "Si": 24}, "shows_crystalline_order": false, "formation_energy_ev_per_atom": -2.659, "r2scan_gap_ev": 3.041, "hse06_gap_ev": 4.4, "relaxation": {"converged": true, "steps": 8, "energy_change_ev": -0.129, "largest_force_left_ev_per_angstrom": 0.035}, "structure_from_the_learned_potential": {"cubic_cell_side_angstrom": 10.419, "positions_angstrom": {"La": [[9.115, 4.806, 8.973], [3.144, 1.825, 4.065], [6.603, 8.463, 9.851], [10.378, 7.565, 1.458], [2.66, 8.282, 8.118]], "N": [[2.575, 5.609, 6.103], [0.105, 1.093, 4.463], [2.984, 3.373, 8.086], [7.82, 4.452, 6.853], [8.841, 6.917, 3.106], [2.407, 6.064, 8.914], [5.375, 5.976, 6.474], [4.062, 6.609, 3.783], [5.231, 4.817, 9.256]], "O": [[0.685, 1.069, 1.69], [4.58, 10.057, 10.38], [8.525, 3.056, 10.285], [6.332, 7.059, 2.066], [4.061, 0.16, 5.178], [2.101, 9.63, 0.432], [4.827, 7.555, 8.791], [9.347, 2.781, 2.403], [7.064, 6.543, 8.188], [8.295, 9.677, 8.171], [6.813, 5.044, 3.68], [8.924, 0.027, 3.0], [2.911, 4.018, 0.222], [1.048, 3.49, 5.105], [9.407, 2.434, 6.58], [4.919, 3.15, 3.986], [1.476, 1.514, 6.758], [0.512, 5.534, 0.35], [4.259, 8.54, 1.88], [3.457, 0.678, 2.188], [7.484, 2.735, 4.692], [5.707, 8.707, 4.114], [7.014, 1.74, 7.066], [10.399, 6.059, 5.22], [3.887, 8.09, 5.981], [1.441, 1.454, 9.48], [6.816, 2.903, 2.129], [1.826, 5.205, 3.487], [8.966, 7.815, 9.832], [0.465, 8.754, 8.103], [4.712, 2.239, 9.859], [8.224, 0.019, 5.757], [6.059, 9.494, 6.586], [2.792, 6.37, 1.267], [0.55, 4.541, 7.649], [9.867, 8.67, 4.841], [10.027, 10.075, 10.211], [7.985, 6.978, 5.703], [3.521, 0.644, 8.184], [1.576, 7.784, 3.009], [8.081, 5.057, 1.378], [6.21, 0.193, 8.709]], "Si": [[1.284, 5.127, 5.028], [2.575, 6.536, 2.883], [2.128, 5.455, 0.068], [5.118, 7.708, 2.991], [7.119, 5.917, 6.569], [9.276, 7.141, 4.712], [2.318, 1.813, 8.123], [6.446, 3.43, 3.644], [4.053, 3.704, 9.468], [9.945, 1.335, 2.822], [0.968, 0.433, 0.23], [7.847, 2.899, 6.281], [3.569, 9.852, 1.245], [5.387, 6.086, 8.269], [9.309, 10.173, 4.634], [4.823, 0.789, 9.218], [7.228, 0.108, 7.139], [2.127, 4.881, 7.717], [0.33, 2.175, 5.776], [7.536, 6.019, 2.601], [8.188, 3.382, 1.385], [9.583, 9.068, 8.953], [4.017, 6.444, 5.537], [4.952, 9.298, 5.451]]}}, "structure_relaxed_by_dft": {"cubic_cell_side_angstrom": 10.419, "positions_angstrom": {"La": [[9.099, 4.789, 8.945], [3.187, 1.875, 4.049], [6.606, 8.481, 9.789], [0.028, 7.492, 1.441], [2.647, 8.259, 8.087]], "N": [[2.577, 5.611, 6.105], [0.095, 1.105, 4.473], [3.004, 3.386, 8.116], [7.803, 4.44, 6.815], [8.86, 6.922, 3.108], [2.435, 6.06, 8.91], [5.375, 5.963, 6.471], [4.073, 6.586, 3.769], [5.271, 4.81, 9.269]], "O": [[0.65, 1.066, 1.687], [4.567, 10.055, 10.394], [8.529, 3.028, 10.296], [6.343, 7.063, 2.071], [4.073, 0.18, 5.171], [2.082, 9.626, 0.467], [4.839, 7.544, 8.782], [9.326, 2.79, 2.428], [7.075, 6.522, 8.167], [8.284, 9.684, 8.174], [6.836, 5.054, 3.694], [8.927, 0.034, 3.016], [2.957, 4.034, 0.255], [1.049, 3.496, 5.106], [9.401, 2.423, 6.575], [4.917, 3.215, 4.002], [1.463, 1.533, 6.788], [0.508, 5.464, 0.275], [4.237, 8.522, 1.879], [3.464, 0.679, 2.191], [7.463, 2.716, 4.682], [5.693, 8.702, 4.105], [7.006, 1.746, 7.079], [10.399, 6.071, 5.224], [3.884, 8.088, 5.955], [1.434, 1.454, 9.496], [6.803, 2.943, 2.12], [1.819, 5.2, 3.5], [8.944, 7.816, 9.821], [0.449, 8.735, 8.098], [4.721, 2.232, 9.888], [8.225, 0.035, 5.746], [6.065, 9.494, 6.57], [2.686, 6.393, 1.276], [0.574, 4.518, 7.624], [9.882, 8.679, 4.86], [10.027, 10.062, 10.205], [7.985, 6.992, 5.696], [3.506, 0.651, 8.206], [1.577, 7.777, 3.074], [8.096, 5.075, 1.37], [6.184, 0.187, 8.709]], "Si": [[1.275, 5.133, 5.04], [2.567, 6.53, 2.907], [2.13, 5.431, 0.055], [5.119, 7.7, 2.977], [7.122, 5.911, 6.542], [9.284, 7.157, 4.714], [2.317, 1.835, 8.145], [6.446, 3.445, 3.643], [4.092, 3.705, 9.495], [9.93, 1.351, 2.831], [0.952, 0.432, 0.232], [7.845, 2.886, 6.26], [3.556, 9.853, 1.254], [5.402, 6.07, 8.269], [9.322, 10.181, 4.636], [4.798, 0.789, 9.235], [7.225, 0.118, 7.128], [2.135, 4.884, 7.715], [0.336, 2.191, 5.789], [7.556, 6.022, 2.608], [8.186, 3.395, 1.377], [9.576, 9.059, 8.951], [4.031, 6.428, 5.528], [4.942, 9.305, 5.436]]}}, "run_times": ["a learned potential's quench at 7 K/ps in LAMMPS, 4 melts to a run, 4 runs (399 to 401 atoms): 4,328 to 5,704 s each on 4 vCPUs (AMD EPYC).", "a learned potential's quench of 6 small cells in LAMMPS (80 atoms): 199 s on 4 vCPUs (AMD EPYC).", "r²SCAN relaxation, 6 runs (77 to 82 atoms): 31 to 99 s each on 16 vCPUs (AMD EPYC, Intel Xeon).", "r²SCAN single point, 6 runs (77 to 82 atoms): 5 to 8 s each on 16 vCPUs (AMD EPYC, Intel Xeon).", "HSE06 single point, 6 runs (77 to 82 atoms): 12 to 28 s each on 16 vCPUs (AMD EPYC, Intel Xeon)."]}